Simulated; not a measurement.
{"formula": "BaPt2B", "space_group": "Ima2", "property": "orbital make-up of the electronic states", "method": {"name": "r²SCAN, with Löwdin's projections of the states", "program": "our DFT code", "known_error": "In our tests on 61 crystals, our DFT code and VASP agreed within 0.05 eV on a centre and 1 point on a share nine times in ten, but another choice of orbitals often changes a share by 10 to 60% of itself, and typically moves a centre by 0.1 eV, or by 0.3 for an early metal's d and 0.7 for a metal's p."}, "notes": ["Our DFT code projects the states on free atoms' orbitals, made orthogonal by Löwdin's method, and our own script averages over energy, so counts and shares are approximate.", "A shell's centre is the mean energy of the middle 80% of its filled states, over all its element's atoms, and its marks are the means around their 10% and 90% points. Its count includes its share of the bonds, so a formally empty shell has one too.", "Energies are from the Fermi level, and states are counted down to −12 eV, or −17 for Ba 5p and B 2p. A shell may have gaps between its marks, so its centre is a mean and needn't be a level. Weight in a distant band can pull a mark far out, and the centre too.", "Densities of states are of both spins, and are converged to about 5%, except beside narrow peaks and in dips. Those at the Fermi level are averaged over about 0.1 eV, so beside a steep edge they take in its tail.", "The rest of the states lies in shells that aren't named, such as most elements' outer s, or in no orbital, as between the atoms. Most metals' empty p shells aren't projected on, so their neighbours' counts and shares take in part of that weight.", "The empty d shell of Ba is projected on for the shares, and not for the counts.", "The d shell of Ba is wide enough to take in part of the neighbours' states, so its weight at the Fermi level can be too high.", "These states are calculated without spin–orbit coupling, which would split Ba 5p and Pt 5d."], "values": {"filled_shells": {"Ba 5p": {"electrons_per_atom": 6.0, "centre_eV": -13.84, "lower_mark_eV": -14.2, "upper_mark_eV": -13.3}, "Pt 5d": {"electrons_per_atom": 9.0, "centre_eV": -3.5, "lower_mark_eV": -5.9, "upper_mark_eV": -1.9}, "B 2p": {"electrons_per_atom": 2.6, "centre_eV": -4.06, "lower_mark_eV": -7.0, "upper_mark_eV": -0.6}}, "states_at_the_fermi_level_per_eV_per_atom": 0.45, "mean_states_per_eV_per_atom_in_ranges_from_the_fermi_level": {"−1.5 to 0 eV": 0.29, "−0.3 to 0 eV": 0.53, "0 to 0.3 eV": 0.41, "0 to 1.5 eV": 0.38}, "shares_at_the_fermi_level_percent": {"Pt 5d": 28, "B 2p": 28, "Ba 5d": 22, "the rest": 22}, "states_at_the_fermi_level_per_eV_per_atom_of_its_element": {"Ba 5d": 0.4, "Pt 5d": 0.25, "B 2p": 0.5}}, "structure": {"cell": {"a": 5.451, "b": 10.854, "c": 5.679}, "sites": [["Ba", "4b", 0.25, 0.1298, 0], ["Pt", "4a", 0, 0, 0.4927], ["Pt", "4b", 0.25, 0.7143, 0.8055], ["B", "4b", 0.25, 0.6217, 0.1361]], "relaxed_in": "r²SCAN", "starting_structure": "a guess, made by putting other elements into another crystal's structure, and relaxing or resizing it with learned potentials"}, "ground_state": {"method": "r²SCAN", "program": "our DFT code", "energy_above_hull_meV_per_atom": 0, "magnetic_order": "none"}, "notes_on_the_results": {"notes": ["Within 1.5 eV of the Fermi level the density of states, per eV and atom and averaged over about 0.1 eV, is highest (0.55) at the upper end of that range. Within 1.5 eV of the Fermi level it is lowest (0.16) at −0.75 eV."]}, "run_times": {"this_property": ["Our DFT code, r²SCAN single point with density of states, 2 runs (8 atoms, 7×7×7 k-mesh, 14×14×14 k-mesh for the density of states): 35 to 48 s each on 16 vCPUs (AMD EPYC).", "Of these, the runs added for the analysis of the shells (methods run: r²SCAN) used 9.3 vCPU-minutes.", "Of these, the runs added for the analysis of the Fermi level (methods run: r²SCAN) used 13 vCPU-minutes.", "A calculation may also rest on runs that weren't added for it."]}}